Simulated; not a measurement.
{"formula": "AlTa4Te6Se2", "space_group": "Imm2", "property": "magnetic ground state among collinear orders", "method": {"name": "r²SCAN+rVV10", "program": "dft", "known_error": "On insulators without a U in our tests, it told rightly whether a magnet has a net moment or is an antiferromagnet in 124 of 135, missed measured ordered moments by 0.4 μB on average, and gave an order to 9 of 22 that really have none. Its competing phases and elements may have used any of our builds. Put on one zero, their energies agreed within 0.13 meV per atom in nine of ten, but about one magnetic run in fifty ended in another state."}, "notes": ["The moments are spins alone, and a site's is that within a sphere whose radius is about 0.4 of its atom's shortest bond.", "A label such as Ta1 counts that element's sites, in the structure's order.", "The values with spin–orbit coupling rest on a further run, with no atom moved and the spins started along c. All the others leave it out."], "caution": "Some of these results are doubtful; see the notes after them.", "structure": {"cell": {"a": 7.728, "b": 7.919, "c": 10.961}, "sites": [["Al", "2a", 0, 0, 0], ["Ta", "4c", 0.186, 0, 0.4148], ["Ta", "4d", 0, 0.21, 0.6059], ["Te", "4c", 0.2662, 0, 0.1455], ["Te", "4c", 0.2686, 0, 0.6578], ["Te", "4d", 0, 0.2786, 0.8753], ["Se", "4d", 0, 0.2623, 0.3803]], "relaxed_in": "r²SCAN+rVV10", "starting_structure": "a guess, made by putting other elements into another crystal's structure, and relaxing or resizing it with learned potentials"}, "values": {"magnetic_order": "ferromagnetic", "kind_of_order_is_decided_in_this_method": false, "net_moment_μB_per_formula_unit": 1.0, "magnetisation_T": 0.035, "site_moments_μB": {"Ta1": 0.11, "Ta2": 0.18}, "with_spin_orbit": {"sizes_of_spin_moments_μB": {"Ta": 0.14}, "net_spin_moment_μB_per_formula_unit": 0.96}, "without_it_on_the_same_k_points": {"sizes_of_spin_moments_μB": {"Ta": 0.14}, "net_spin_moment_μB_per_formula_unit": 1.0}, "list_of_orders": [{"order": "parallel spins", "energy_meV_per_magnetic_atom": 0}, {"order": "spins opposed in all of the Ta2–Ta2 pairs at 4.59 Å and half at 6.74 Å", "energy_meV_per_magnetic_atom": 0.2}, {"order": "spins opposed in none of the Ta2–Ta2 pairs at 4.59 Å and half at 6.74 Å", "energy_meV_per_magnetic_atom": 0.4}, {"order": "spins opposed in none of the Ta2–Ta2 pairs at 4.59 Å and all at 6.74 Å", "energy_meV_per_magnetic_atom": 1.5}]}, "ground_state": {"method": "r²SCAN+rVV10", "program": "dft", "energy_above_hull_meV_per_atom": 0}, "notes_on_the_results": {"notes": ["By their coarse meshes of k-points, the list's energies can be several meV off.", "The magnetic order is undecided, since the lowest states are too close to rank with confidence. One of them has opposed spins and no net moment, and the values are for another.", "This is the lowest state found from nine collinear starts. The list's distances and energies, per Ta, are from rougher runs with fewer k-points, on the structure relaxed from parallel spins. With the full k-points, and relaxed only where that promised a gain, the best other state lies 0.3 meV per Ta higher. The gap depends on the order: in r²SCAN+rVV10 and on the same k-points, another state, with opposed spins and no net moment, has a gap that is 0.09 eV wider. The list leaves out the state without moments, which lies at +24.", "In r²SCAN+rVV10, a gap as narrow as this crystal's is often half the real one, or less."]}}